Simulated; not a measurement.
{"property": "segregation of a dopant, solute or vacancy to a planar fault", "host": "RuAl", "host_structure": "B2", "fault": "antiphase boundary on (1 1 2), with a shift of 1/2[1 1 -1]", "guest": "Mo on a site of Al", "series": ["Guests on sites of Al at the antiphase boundary on (1 1 2), with a shift of 1/2[1 1 -1] in B2 RuAl"], "definition": "A segregation energy is that of the cell with the guest at a site, less that with it at the reference, 11.6 Å from the fault's middle. A negative one means that the fault binds the guest. As the clean fault relaxed, its two sides moved 0.5 Å sideways from the ideal structure's.", "method": "r²SCAN, with plane waves and PAW, in a fixed periodic cell of 160 sites, in which the faults lie 24 Å apart and the guest 8.4 Å from its images. The learned potential PET-MAD, which knows no charge, relaxed 15 starts, with the guest or its neighbours pushed off each site. r²SCAN relaxed every atom, from each ideal site, keeping each start's symmetry. The plane waves faded out smoothly about a cutoff of 450 eV, with Gaussian smearing of 0.2 eV, and energies are taken to zero width. It was relaxed on 3×3×1 k-points, and its energy is on 9×7×2. The DFT code's search for lower electronic states ran on each final structure, on the coarser mesh, and included magnetic ones. PBEsol and RPBE repeated the main sites as single points on r²SCAN's structures, at 360 and 360 eV. The structures were scaled by 0.998 for PBEsol and 1.013 for RPBE, which brings the pure host to that functional's own volume. There is no spin–orbit coupling, and no vibration or temperature. Neighbours are listed out to 3.15 Å, or to 1.22 times the nearest one's distance if that is more.", "known_errors": "These segregation energies haven't been checked against measurements. Wider or longer cells, or denser k-meshes, moved the energies of ten substitutional solutes in nonmagnetic elemental metals by 0.005 eV (5%) on average, and at most by 0.02. Larger cells weren't tried in compounds. A search with three times the starts and no symmetry changed one of 13 cases drawn at random, none of them an interstitial, by over 0.01 eV. That was Ni in TiN, by 0.06, which can leave its site in several directions. A metal's expansion is an estimate, corrected by the finer mesh's stress and a guessed stiffness, and can differ by 0.05 Å from its relaxed structure's.", "doubts": ["Some of these results are doubtful; see the notes after them."], "segregation_energy_on_the_site_nearest_the_fault's_middle_eV": {"r2SCAN": 0.089, "PBEsol": 0.02, "RPBE": 0.084}, "agreement": "The methods agree on the sign. They span 0.069, or 107% of their mean size.", "sites": [{"height_ang": -0.69, "segregation_energy_eV": {"r2SCAN": 0.089, "PBEsol": 0.02, "RPBE": 0.084}, "r2SCAN": {"without_the_guest": {"neighbours_ang": "1 Ru at 2.486, 2 Ru at 2.511, 1 Ru at 2.580, 1 Ru at 2.591, 2 Al at 2.611, 1 Ru at 2.814, 3 Al at 2.938, 1 Al at 2.968", "bader_charge_e": 1.97}, "neighbours_ang": "2 Ru at 2.532, 1 Ru at 2.562, 1 Ru at 2.568, 1 Ru at 2.573, 2 Al at 2.660, 1 Al at 2.825, 1 Ru at 2.964, 3 Al at 3.021, 2 Ru at 3.085", "move_off_the_site_ang": 0.18, "bader_charge_e": 0.29, "segregation_on_the_coarser_mesh_eV": 0.086}}, {"height_ang": -1.89, "segregation_energy_eV": {"r2SCAN": 0.448, "PBEsol": 0.384, "RPBE": 0.397}, "r2SCAN": {"without_the_guest": {"neighbours_ang": "2 Ru at 2.516, 1 Ru at 2.557, 1 Ru at 2.589, 1 Ru at 2.594, 2 Ru at 2.650, 1 Al at 2.876, 1 Ru at 2.903, 2 Al at 2.937, 1 Al at 2.968, 2 Al at 3.023", "bader_charge_e": 2.05}, "neighbours_ang": "2 Ru at 2.533, 1 Ru at 2.542, 1 Ru at 2.548, 1 Ru at 2.614, 2 Ru at 2.639, 1 Al at 2.924, 1 Al at 2.936, 2 Al at 2.946, 1 Ru at 2.949, 2 Al at 3.058", "move_off_the_site_ang": 0.04, "bader_charge_e": 0.76, "segregation_on_the_coarser_mesh_eV": 0.424}}, {"height_ang": -3.09, "segregation_energy_eV": {"r2SCAN": 0.354}, "r2SCAN": {"without_the_guest": {"neighbours_ang": "1 Ru at 2.551, 2 Ru at 2.568, 1 Ru at 2.580, 1 Ru at 2.589, 1 Ru at 2.643, 2 Ru at 2.648, 1 Al at 2.940, 1 Al at 2.945, 2 Al at 2.952, 2 Al at 3.023", "bader_charge_e": 2.1}, "neighbours_ang": "1 Ru at 2.506, 2 Ru at 2.535, 1 Ru at 2.585, 1 Ru at 2.593, 2 Ru at 2.691, 1 Ru at 2.710, 1 Al at 2.930, 2 Al at 2.967, 1 Al at 3.017, 2 Al at 3.055", "move_off_the_site_ang": 0.06, "bader_charge_e": 0.87, "segregation_on_the_coarser_mesh_eV": 0.31}}, {"height_ang": -10.35, "segregation_energy_eV": {"r2SCAN": -0.005}, "r2SCAN": {"without_the_guest": {"neighbours_ang": "8 Ru at 2.583, 3 Al at 2.982, 3 Al at 2.985", "bader_charge_e": 2.12}, "neighbours_ang": "4 Ru at 2.589, 3 Ru at 2.593, 1 Ru at 2.600, 6 Al at 3.001", "move_off_the_site_ang": 0.0, "bader_charge_e": 0.9, "segregation_on_the_coarser_mesh_eV": -0.017}}, {"height_ang": -11.57, "role": "the reference", "stands_at_eV": 0.0, "r2SCAN": {"without_the_guest": {"neighbours_ang": "8 Ru at 2.583, 5 Al at 2.982, 1 Al at 2.985", "bader_charge_e": 2.12}, "neighbours_ang": "2 Ru at 2.587, 4 Ru at 2.592, 2 Ru at 2.598, 6 Al at 3.001", "move_off_the_site_ang": 0.0, "bader_charge_e": 0.9}}], "relaxation_volume_at_the_reference_from_the_cell's_pressure_r2SCAN_ang3": 3.2, "clean_fault_r2SCAN": {"energy_mJ_per_m2": 942, "expansion_along_the_normal_ang": 0.1, "volume_for_each_site_ang3": 13.33}, "perfect_crystal_r2SCAN": {"space_group": "Pm-3m (221)", "unstrained_cell_to_which_the_indices_refer": {"a_ang": 2.983, "b_ang": 2.983, "c_ang": 2.983, "alpha": 90.0, "beta": 90.0, "gamma": 90.0}, "bulk_modulus_at_fixed_shape_and_sites_GPa": 220}, "structures_r2SCAN": {"about": "The atoms are those nearest the guest, in Å from it, with z along the fault's normal.", "cell_ang": [[8.438, 0.0, 0.0], [0.0, 10.334, 0.0], [0.0, -1.344, 24.459]], "at_a_height_of_-0.69_ang": ["Mo 0.000 0.000 0.000", "Ru 2.088 -0.859 -1.147", "Ru -2.088 -0.859 -1.147", "Ru 0.000 2.562 0.035", "Ru 0.000 -2.568 -0.032", "Ru 0.000 0.917 -2.404", "Al 2.105 0.716 1.461", "Al -2.105 0.716 1.461", "Al 0.000 -1.013 2.637", "Ru 0.000 1.586 2.504", "Al 2.115 1.740 -1.275", "Al -2.115 1.740 -1.275", "Al 0.000 -1.661 -2.524", "Ru 2.099 -1.855 1.293", "Ru -2.099 -1.855 1.293", "Ru 2.109 3.263 1.331", "Ru -2.109 3.263 1.331", "Al 4.219 0.040 -0.054", "Al 2.116 0.093 -3.675", "Al -2.116 0.093 -3.675", "Al 2.124 -3.438 -1.312", "Al -2.124 -3.438 -1.312", "Al 0.000 3.526 -2.480", "Ru 0.000 -3.587 2.429", "Ru 2.113 -0.212 3.777", "Ru -2.113 -0.212 3.777"], "at_the_reference": ["Mo 0.000 0.000 0.000", "Ru 0.000 2.586 0.000", "Ru 0.000 -2.587 0.000", "Ru -2.115 0.866 1.224", "Ru -2.114 -0.864 -1.226", "Ru 2.115 0.866 1.224", "Ru 2.114 -0.864 -1.226", "Ru 0.000 -0.864 2.449", "Ru 0.000 0.865 -2.450", "Al 0.000 1.730 2.451", "Al -2.125 -1.729 1.224", "Al 0.000 -1.731 -2.450", "Al 2.125 -1.729 1.224", "Al -2.125 1.731 -1.227", "Al 2.125 1.731 -1.227", "Al 4.219 -0.002 -0.001", "Al 0.000 3.454 -2.443", "Al 0.000 -3.453 2.444", "Al -2.116 -3.455 -1.223", "Al 2.116 -3.455 -1.223", "Al -2.116 3.457 1.220", "Al -2.116 0.005 3.665", "Al 2.116 3.457 1.220", "Al 2.116 0.005 3.665", "Al -2.116 0.000 -3.669", "Al 2.116 0.000 -3.669"]}, "notes_on_the_results": {"doubts": ["The guest made whole atomic planes slide, by up to 0.3 Å, which a lone guest couldn't do, so its energy there may be too low."]}, "run_times": ["r²SCAN relaxation of the perfect crystal, in the DFT code (2 atoms): 15 s on 8 vCPUs (AMD EPYC).", "a search of a boundary's structures on the learned potential PET-MAD (40 atoms): 31 s on 16 vCPUs (Intel Xeon).", "r²SCAN relaxation of a fault, with single points of it and of the perfect crystal, in the DFT code (40 atoms): 887 s on 16 vCPUs (AMD EPYC).", "a search of a guest's sites and forms on the learned potential PET-MAD (160 atoms): 67 s on 16 vCPUs (AMD EPYC).", "r²SCAN runs of the wide cell without a guest, in the DFT code, 2 runs (160 atoms): 278 to 395 s each on 16 vCPUs (AMD EPYC, AMD EPYC 9755).", "r²SCAN relaxation and single point of a guest at one site, in the DFT code, 5 runs (160 atoms): 973 to 1,988 s each on 16 vCPUs (AMD EPYC, AMD EPYC 9755, Intel Xeon 6975P-C).", "PBEsol search for the perfect crystal's volume, in the DFT code (2 atoms): 6 s on 8 vCPUs (AMD EPYC).", "PBEsol single points on r²SCAN's structures, in the DFT code, 3 runs (160 atoms): 630 to 1,423 s each on 16 vCPUs (AMD EPYC 9755, Intel Xeon).", "RPBE search for the perfect crystal's volume, in the DFT code (2 atoms): 9 s on 8 vCPUs (AMD EPYC).", "RPBE single points on r²SCAN's structures, in the DFT code, 3 runs (160 atoms): 600 to 1,216 s each on 16 vCPUs (AMD EPYC 9755, Intel Xeon, Intel Xeon 6975P-C)."]}